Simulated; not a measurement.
{"series": "Reactions of SiCl3(CH2CH2CH3), by its C–H, at models of a dielectric's sites", "what_changes": "the site", "about": "These values are gathered from the members' own records, and the series may have further members that aren't given here. A pair of members is compared in the methods that have both. The methods disagree on it if two put it in opposite orders, each by more than any stated margin, and it's otherwise too close to tell if one is within that margin. Signs are counted likewise. A percentage is null where the mean size is within the margin. Agreement between methods doesn't show that they're right.", "quantities": [{"quantity": "the reaction's enthalpy at 298 K, in kJ/mol", "methods_and_checks": ["Single points in def2-TZVPD in PySCF, on ωB97X-D3(BJ) structures (or in a few cases ωB97X-V's) that the learned potential OrbMol-v2 proposed, with harmonic thermal terms. Each is one reaction of free molecules in the gas, which was listed by rule, and the pair may react faster in another way. Against measurements on small molecules, ωB97M-V missed three of our five marks. Its reaction enthalpies are off by 7 kJ/mol on average (8%) in 27 cases with no transition metal, which passed, and by 20 (24%) in 14 with one, which missed. Its 16 rates of abstraction are off threefold on average, which passed. Its 12 other rates are off twentyfold, and their changes between like cases by 106%, which missed. The worst are its only two of transition metals: Ti(NMe2)4 with NH3 is ten million times too slow, for no known reason, and Fe(CO)4 with H2, which changes spin, 20,000 times too fast. Its 20 activation energies are off by 7 kJ/mol (42%), which missed. In that order CCSD(T), which lacks that Ti case, is off by 6%, 16%, elevenfold, eightfold and 21%. Four more cases have no calculated rate. Nearly all the rates are of silanes and germanes, and none is of Mo, W, Ru, Rh or Ir, nor of an exchange between centres, a silylation, an addition to an oxo or a transfer of O. The second reactant is a small molecule that stands for one site of a surface, and its other groups only cap the bonds that would go on into the solid. It's free in the gas, so it lacks the solid's stiffness, crowding and neighbouring sites, and a cap that bends round and binds can set a value or a trend. Each molecule is taken as a monomer, though some dimerise, as many of Al's do. No site's model was checked against a measurement on a surface. So a small difference between two sites may be chance."], "members": [{"member": "a non-bridging oxygen, which is an Si–O radical (silica, as Si(O)(OSiH3)3): SiCl3(CH2CH2CH3) + Si(O)(OSiH3)3 → SiCl3(CH2CH2CH2) + Si(OH)(OSiH3)3", "note": "Its own record has doubts.", "ωB97M-V": -83.0, "PW6B95-D3(BJ)": -78.3, "PBE0-D3(BJ)": -83.7, "r²SCAN-D4": -86.9}, {"member": "a non-bridging oxygen, which is an Si–O radical (silica, as Si(O)(OSiH3)3): SiCl3(CH2CH2CH3) + Si(O)(OSiH3)3 → SiCl3(CH2CHCH3) + Si(OH)(OSiH3)3", "note": "Its own record has doubts.", "ωB97M-V": -104.1, "PW6B95-D3(BJ)": -103.5, "PBE0-D3(BJ)": -107.4, "r²SCAN-D4": -110.5}, {"member": "a non-bridging oxygen, which is an Si–O radical (silica, as Si(O)(OSiH3)3): SiCl3(CH2CH2CH3) + Si(O)(OSiH3)3 → SiCl3(CHCH2CH3) + Si(OH)(OSiH3)3", "note": "Its own record has doubts.", "ωB97M-V": -97.6, "PW6B95-D3(BJ)": -96.0, "PBE0-D3(BJ)": -98.9, "r²SCAN-D4": -101.9}], "agreement": {"margin": 4.0, "all methods": {"on_each_member's_sign": {"agree": 3, "disagree": 0}, "on_each_pair's_order": {"agree": 3, "disagree": 0}}, "PW6B95-D3(BJ) against ωB97M-V": {"on_each_member's_sign": {"agree": 3, "disagree": 0}, "on_each_pair's_order": {"agree": 3, "disagree": 0}, "mean_difference": 2.3, "mean_absolute_difference_as_percent_of_the_mean_size": 2.4, "mean_absolute_difference_in_changes_between_members_as_percent_of_their_mean_size": 19.4}, "PBE0-D3(BJ) against ωB97M-V": {"on_each_member's_sign": {"agree": 3, "disagree": 0}, "on_each_pair's_order": {"agree": 3, "disagree": 0}, "mean_difference": -1.77, "mean_absolute_difference_as_percent_of_the_mean_size": 1.9, "mean_absolute_difference_in_changes_between_members_as_percent_of_their_mean_size": 12.3}, "r²SCAN-D4 against ωB97M-V": {"on_each_member's_sign": {"agree": 3, "disagree": 0}, "on_each_pair's_order": {"agree": 3, "disagree": 0}, "mean_difference": -4.87, "mean_absolute_difference_as_percent_of_the_mean_size": 5.1, "mean_absolute_difference_in_changes_between_members_as_percent_of_their_mean_size": 11.8}}}, {"quantity": "the enthalpy of the fastest path's highest saddle over the free reactants at 298 K, in kJ/mol", "methods_and_checks": ["Single points in def2-TZVPD in PySCF, on ωB97X-D3(BJ) structures (or in a few cases ωB97X-V's) that the learned potential OrbMol-v2 proposed, with harmonic thermal terms. Each is one reaction of free molecules in the gas, which was listed by rule, and the pair may react faster in another way. Against measurements on small molecules, ωB97M-V missed three of our five marks. Its reaction enthalpies are off by 7 kJ/mol on average (8%) in 27 cases with no transition metal, which passed, and by 20 (24%) in 14 with one, which missed. Its 16 rates of abstraction are off threefold on average, which passed. Its 12 other rates are off twentyfold, and their changes between like cases by 106%, which missed. The worst are its only two of transition metals: Ti(NMe2)4 with NH3 is ten million times too slow, for no known reason, and Fe(CO)4 with H2, which changes spin, 20,000 times too fast. Its 20 activation energies are off by 7 kJ/mol (42%), which missed. In that order CCSD(T), which lacks that Ti case, is off by 6%, 16%, elevenfold, eightfold and 21%. Four more cases have no calculated rate. Nearly all the rates are of silanes and germanes, and none is of Mo, W, Ru, Rh or Ir, nor of an exchange between centres, a silylation, an addition to an oxo or a transfer of O. The second reactant is a small molecule that stands for one site of a surface, and its other groups only cap the bonds that would go on into the solid. It's free in the gas, so it lacks the solid's stiffness, crowding and neighbouring sites, and a cap that bends round and binds can set a value or a trend. Each molecule is taken as a monomer, though some dimerise, as many of Al's do. No site's model was checked against a measurement on a surface. So a small difference between two sites may be chance."], "members": [{"member": "a non-bridging oxygen, which is an Si–O radical (silica, as Si(O)(OSiH3)3): SiCl3(CH2CH2CH3) + Si(O)(OSiH3)3 → SiCl3(CH2CH2CH2) + Si(OH)(OSiH3)3", "note": "Its own record has doubts.", "ωB97M-V": -22.0, "PW6B95-D3(BJ)": -34.0, "PBE0-D3(BJ)": -33.1, "r²SCAN-D4": -38.6}, {"member": "a non-bridging oxygen, which is an Si–O radical (silica, as Si(O)(OSiH3)3): SiCl3(CH2CH2CH3) + Si(O)(OSiH3)3 → SiCl3(CH2CHCH3) + Si(OH)(OSiH3)3", "note": "Its own record has doubts.", "ωB97M-V": -21.8, "PW6B95-D3(BJ)": -30.6, "PBE0-D3(BJ)": -32.6, "r²SCAN-D4": -38.3}, {"member": "a non-bridging oxygen, which is an Si–O radical (silica, as Si(O)(OSiH3)3): SiCl3(CH2CH2CH3) + Si(O)(OSiH3)3 → SiCl3(CHCH2CH3) + Si(OH)(OSiH3)3", "note": "Its own record has doubts.", "ωB97M-V": -22.4, "PW6B95-D3(BJ)": -35.1, "PBE0-D3(BJ)": -36.0, "r²SCAN-D4": -42.3}], "agreement": {"margin": 4.0, "all methods": {"on_each_member's_sign": {"agree": 3, "disagree": 0}, "on_each_pair's_order": {"agree": 0, "disagree": 0, "too_close_to_tell": 3}}, "PW6B95-D3(BJ) against ωB97M-V": {"on_each_member's_sign": {"agree": 3, "disagree": 0}, "on_each_pair's_order": {"agree": 0, "disagree": 0, "too_close_to_tell": 3}, "mean_difference": -11.2, "mean_absolute_difference_as_percent_of_the_mean_size": 50.6, "mean_absolute_difference_in_changes_between_members_as_percent_of_their_mean_size": null}, "PBE0-D3(BJ) against ωB97M-V": {"on_each_member's_sign": {"agree": 3, "disagree": 0}, "on_each_pair's_order": {"agree": 0, "disagree": 0, "too_close_to_tell": 3}, "mean_difference": -11.8, "mean_absolute_difference_as_percent_of_the_mean_size": 53.6, "mean_absolute_difference_in_changes_between_members_as_percent_of_their_mean_size": null}, "r²SCAN-D4 against ωB97M-V": {"on_each_member's_sign": {"agree": 3, "disagree": 0}, "on_each_pair's_order": {"agree": 0, "disagree": 0, "too_close_to_tell": 3}, "mean_difference": -17.7, "mean_absolute_difference_as_percent_of_the_mean_size": 80.1, "mean_absolute_difference_in_changes_between_members_as_percent_of_their_mean_size": null}}}]}